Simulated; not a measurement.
{"material": "amorphous As₂₁Sb₁₃Ge₆S₆₀", "family": "chalcogenide glasses", "design": {"Ge": 6, "As": 21, "Sb": 13, "Si": 0, "Ga": 0, "chalcogens": {"S": 100}}, "nominal_atomic_percent": {"As": 21, "Sb": 13, "Ge": 6, "S": 60.0}, "method": "One small cell of this glass, which a learned potential quenched from the melt. r²SCAN-D3 in the DFT code relaxed the atoms without spin, in a cell whose volume the potential had set, and HSE06 was run on the result. A gap lies between a cell's highest filled and lowest empty levels at Γ. The gap without tail states leaves about four orbitals per hundred atoms out of each band. The formation energy is from the elements' crystals, with no correction. The quench is many orders of magnitude faster than any real melt's, and the glass has no hydrogen or pores, so a deposited film may be denser or lighter. This composition may crystallise or unmix when it is really melted. In tests r²SCAN-D3 lowered the potential's resting cells by 20 to 75 meV/atom, so the potential's structures are approximate.", "check_against_measurements": "None of these values has been checked against measurements.", "atoms_in_the_cell": {"As": 17, "Ge": 4, "S": 49, "Sb": 11}, "shows_crystalline_order": false, "formation_energy_ev_per_atom": -0.162, "r2scan_gap_ev": 1.634, "r2scan_gap_without_tail_states_ev": 2.166, "hse06_gap_ev": 2.149, "hse06_gap_without_tail_states_ev": 2.737, "relaxation": {"converged": true, "steps": 13, "energy_change_ev": -1.183, "largest_force_left_ev_per_angstrom": 0.051}, "structure_from_the_learned_potential": {"cubic_cell_side_angstrom": 13.155, "positions_angstrom": {"As": [[1.893, 12.497, 2.697], [4.808, 0.866, 11.567], [1.365, 7.017, 6.291], [7.956, 7.036, 9.45], [9.768, 5.558, 8.348], [5.153, 7.34, 1.94], [6.873, 3.726, 11.577], [11.325, 0.704, 2.849], [7.402, 2.694, 7.85], [12.078, 12.681, 10.425], [1.882, 12.14, 12.307], [8.953, 0.884, 10.304], [10.332, 10.442, 3.283], [12.875, 3.749, 4.383], [11.43, 7.226, 4.696], [0.715, 3.971, 7.777], [7.114, 10.954, 10.762]], "Ge": [[12.501, 5.761, 1.629], [10.761, 5.464, 11.679], [1.891, 7.561, 0.336], [5.466, 1.16, 5.075]], "S": [[5.398, 2.727, 6.695], [10.973, 0.745, 5.1], [6.918, 7.728, 7.575], [11.989, 7.059, 10.742], [2.72, 4.085, 8.859], [1.435, 3.159, 5.757], [4.891, 10.66, 10.682], [7.146, 12.895, 9.509], [7.636, 0.747, 4.754], [8.021, 7.943, 3.224], [8.463, 4.46, 6.856], [2.292, 5.593, 12.498], [9.092, 10.754, 5.154], [6.147, 3.714, 9.421], [11.994, 11.229, 7.059], [12.914, 7.856, 0.975], [3.29, 8.216, 6.633], [4.795, 3.022, 12.249], [0.076, 0.393, 12.272], [9.125, 6.666, 12.59], [10.693, 6.026, 2.884], [0.009, 7.923, 7.898], [0.106, 2.076, 8.869], [3.298, 0.792, 9.872], [3.415, 0.345, 0.156], [10.009, 4.076, 10.058], [12.762, 10.538, 10.479], [9.83, 12.316, 2.08], [8.008, 1.802, 12.157], [11.986, 4.279, 13.133], [7.081, 11.498, 12.97], [5.944, 11.074, 3.068], [0.374, 11.53, 4.061], [10.056, 12.388, 11.441], [10.117, 2.54, 2.445], [4.599, 6.984, 10.006], [3.013, 8.126, 2.2], [8.892, 9.262, 1.948], [1.331, 11.037, 1.064], [4.527, 2.008, 3.216], [4.188, 12.663, 5.862], [9.266, 8.855, 9.535], [11.988, 5.324, 5.817], [1.006, 4.845, 2.851], [5.69, 8.003, 13.014], [7.504, 4.159, 3.475], [0.416, 8.056, 4.486], [2.203, 8.892, 11.745], [4.719, 5.172, 1.527]], "Sb": [[5.105, 4.355, 3.843], [4.787, 6.43, 7.649], [13.152, 13.098, 5.937], [1.784, 2.553, 10.647], [7.723, 1.887, 2.565], [6.993, 9.571, 4.78], [2.193, 6.809, 10.335], [3.716, 10.959, 4.13], [10.374, 8.652, 11.75], [0.745, 10.266, 8.219], [4.877, 10.365, 13.153]]}}, "structure_relaxed_by_dft": {"cubic_cell_side_angstrom": 13.155, "positions_angstrom": {"As": [[1.928, 12.696, 2.763], [4.621, 0.599, 11.434], [1.299, 7.195, 6.353], [7.838, 6.754, 9.15], [9.781, 5.274, 8.362], [5.127, 7.243, 1.945], [6.673, 3.634, 11.559], [11.553, 0.827, 3.203], [7.286, 2.469, 7.864], [11.87, 12.684, 10.379], [1.654, 12.105, 12.387], [8.793, 0.806, 10.203], [10.36, 10.596, 3.868], [13.002, 3.772, 4.376], [11.444, 7.154, 4.742], [0.796, 4.087, 7.793], [7.128, 10.885, 10.859]], "Ge": [[12.501, 5.77, 1.586], [10.776, 5.437, 11.67], [1.916, 7.565, 0.192], [5.45, 1.21, 5.151]], "S": [[5.311, 2.789, 6.73], [11.325, 1.084, 5.468], [6.931, 7.04, 7.065], [11.972, 6.967, 10.62], [2.726, 4.08, 8.963], [1.653, 3.378, 5.759], [4.914, 10.504, 10.648], [7.102, 12.708, 9.45], [7.614, 0.764, 4.975], [8.124, 8.122, 3.268], [8.919, 3.774, 6.942], [2.392, 5.616, 12.405], [8.833, 10.648, 5.54], [6.493, 4.0, 9.332], [12.14, 11.572, 7.28], [12.958, 7.808, 0.856], [3.25, 8.338, 6.47], [4.604, 2.819, 12.016], [13.088, 0.491, 12.106], [9.045, 6.63, 12.362], [10.714, 6.236, 2.786], [13.089, 8.204, 7.897], [13.152, 2.176, 8.788], [3.065, 0.539, 9.775], [3.181, 0.372, 0.087], [10.119, 3.919, 10.184], [12.618, 10.549, 10.577], [9.979, 12.451, 2.617], [7.884, 1.785, 12.066], [11.949, 4.271, 0.003], [6.961, 11.599, 12.995], [5.958, 11.157, 2.948], [0.592, 11.698, 4.319], [9.915, 12.465, 11.521], [10.255, 2.552, 2.65], [4.661, 7.068, 9.771], [3.005, 8.062, 2.067], [9.144, 9.529, 2.235], [1.092, 11.229, 1.245], [4.595, 2.101, 3.276], [4.146, 12.702, 5.849], [9.156, 8.614, 8.99], [11.897, 5.218, 5.798], [1.03, 4.928, 2.791], [5.848, 7.952, 13.099], [7.641, 4.204, 3.562], [0.389, 8.022, 4.428], [2.289, 8.925, 11.66], [4.824, 5.074, 1.392]], "Sb": [[5.236, 4.444, 3.74], [4.58, 6.356, 7.454], [0.332, 0.15, 6.2], [1.686, 2.398, 10.604], [7.864, 1.894, 2.756], [6.796, 9.619, 4.728], [2.266, 6.798, 10.238], [3.712, 11.068, 4.018], [10.177, 8.573, 11.24], [0.786, 10.417, 8.425], [4.871, 10.244, 13.124]]}}, "run_times": ["a learned potential's quench at 0.5 K/ps in LAMMPS, 4 melts to a run, 4 runs (400 atoms): 5,357 to 7,165 s each on 4 vCPUs (AMD EPYC, Intel Xeon).", "a learned potential's quench of 6 small cells in LAMMPS (82 atoms): 344 s on 4 vCPUs (AMD EPYC).", "r²SCAN-D3 relaxation, 6 runs (78 to 82 atoms): 92 to 172 s each on 16 vCPUs (AMD EPYC, Intel Xeon).", "r²SCAN-D3 single point, 6 runs (78 to 82 atoms): 6 to 16 s each on 16 vCPUs (AMD EPYC, Intel Xeon).", "HSE06 single point, 6 runs (78 to 82 atoms): 20 to 28 s each on 16 vCPUs (AMD EPYC)."]}